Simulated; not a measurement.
{"film": "amorphous In–Zn oxide (In:Zn = 1:2)", "defect": "an oxygen vacancy", "series": "Oxygen vacancies in amorphous In–Zn oxide (In:Zn = 1:2), from site to site", "method": "Plane-wave PAW DFT in our DFT code, at the one k-point (¼, ¼, ¼) and at the film's own fixed lattice. r²SCAN found the structures, with the middle of a smooth cutoff at 330 eV in the searches and then at 540 eV. HSE06, DD-PBE0 and HISS are single points at those structures, at 510 eV. DD-PBE0 has 1/ε∞ = 0.249 of exact exchange, by the film's calculated ε∞, and HISS is a double range-separated hybrid. An even number of electrons was relaxed without spin, and then tested for a lower magnetic state in r²SCAN, but in the hybrids only at saddles with a narrow gap. \"HSE06, relaxed\" is no single point, but has each structure converged again in HSE06. At each charge DFT relaxed starting structures about the site, and for a full shell that stayed there a learned potential proposed more. The lowest form at the site was taken, which needn't be the lowest in the cell. Where hops were searched, it then settled, step by step, into any lower minimum that it reaches with its electrons kept, either over less than 0.2 eV or, if that minimum is no hop away, by a way no higher than its lowest hop. Values are for the settled form unless they say otherwise. A vacancy lies at that O site of the perfect film which is left over when all O are matched to those by the least movement, so it can move while trapped electrons stay on some of the same metals. An ionised one often settles at another site, and its main level then includes that move. Annealing, which wasn't done, would let an ionised one find lower sites and the glass close up further about it, and so raise its levels. A hop moves an O or H by over 1.5 Å to another site, or changes what an H is bonded to. It keeps any trapped electrons at every minimum and saddle on its way, and in r²SCAN has a barrier back of at least 0.15 eV. Its barrier is r²SCAN's highest saddle over the start, with no zero-point energy or correction for images. Where it has several, those within 0.1 eV of that one were tested too, and some lower ones, as where its prefactor is large. Its rate adds the waiting time over any of them that lengthens the wait by a quarter or more in some method. An untested one may still be the slowest. A rate is along that one way, and counts no time in any minimum but the start. A hop's end may fall further. A single hop may be undone, so these aren't the activation energies of diffusion. Climbing-image nudged elastic bands (NEBs) ran towards the likeliest neighbouring minima. A saddle was sought at each hump, and any that converged was relaxed down both sides, until saddles, or NEBs with no hump, joined the two ends, or a few rounds had run. The lowest hops found are given, with each sort of end in turn. Rates are from harmonic transition-state theory with quantum modes and no thermal expansion, times Skodje and Truhlar's tunnelling factor for a parabolic barrier. A prefactor is one saddle's rate divided by exp(−barrier/kT), so it includes the zero-point energy, which the barrier leaves out. Every method's rate has r²SCAN's prefactor, in which any other mode within 15 cm⁻¹ of zero counts as 15. The modes are the whole cell's, at the lower cutoff. Structures and charges are r²SCAN's. In, Ga and Zn count as bonded to O within 2.65, 2.35 and 2.5 Å, and to H within 2.45, 2.2 and 2.25. A bond to O is broken or made if it passes that by 0.15 Å on both sides. Coordinates are in Å from the O, the vacant site, the H or the middle of two H.", "film's_making": "The film is modelled by 7 cubic, periodic and stoichiometric cells of 156 atoms, with no surface and no hydrogen of their own. A learned potential cooled each from a melt, at 10 K/ps from 1,900 to 700 K, at no pressure. 1 more of this film's cells was dropped for beginning to crystallise. r²SCAN relaxed the cells to zero pressure, though a cube keeps a shear stress of about 1 GPa, and aged them: it put a vacancy (neutral, and +2) or a proton at each O, or a hydride beside each metal atom, relaxed, undid that and relaxed again, and kept any form that was over 0.04 eV lower with no O–O or metal–metal bond. A wider search can still find lower ones. A sputtered or ALD film isn't made so, and its structure may differ.", "known_errors": "At 34 sites r²SCAN's search was repeated with twice the effort and another seed. Of their 50 lowest barriers, 37 stayed within 0.05 eV. The rest moved by a median of 24%, and three several-fold, mostly as the defect began in another form. At the full cutoff and with opposite finite differences, 12 hops' r²SCAN prefactors moved by 0.08 of a decade (root mean square; 20%), but the harmonic approximation itself wasn't tested. Converged again in cells eight times as large, in r²SCAN at the lower cutoff, 61 barriers moved by 0.10 eV (root mean square; 12% of their mean), and most where the defect rearranges the film widely. Nine more had saddles whose filled level lay over r²SCAN's conduction edge or within 0.3 eV of it, and at least four of those ionised. Even with their electrons kept at the defect, the nine fell by 25% on average (17% in HSE06 at those structures), and two by over 75%. At the same structures, 31 r²SCAN barriers differed in VASP by 0.05 eV (root mean square; 6%). Against the RPA at the same structures, 36 barriers of defects with H were on average 12% lower in r²SCAN, and 7 to 8% in HSE06 and DD-PBE0, while HISS's scattered by 12%. For 24 of bare vacancies, the root mean square difference was 5% in HSE06 and DD-PBE0, 10% in r²SCAN and 14% in HISS. ", "lab_check": "We found no measured barrier or rate that is known to be this defect's, so these values are unchecked. Models of films' anneals and transistors' drift that were built on like calculations have missed their tests against measurements.", "cell": {"atoms": "In24 Zn48 O84", "side_Å": 12.48, "film's_density_g/cm³": 6.17}, "site": "cell 4, site 88 (In2Zn), an O that was chosen at random, apart from its cell's others", "charges": [{"charge": "+2", "start": {"vacant_O_site_in_the_perfect_film,_which_isn't_the_chosen_one": {"its_metals_(and_how_many_O_each_has)": "Zn at 2.03 Å (5 O), In at 2.14 Å (6 O), Zn at 2.15 Å (4 O), In at 2.19 Å (5 O)", "Bader_charge_e": -1.29, "electron's_potential_energy_over_the_mean_at_O_eV": 0.47}}, "search": "21 relaxations at neighbouring places, 45 NEBs and 52 saddles", "hops": [{"hop": "the vacancy moves", "saddles_on_the_way": 1, "film's_change": {"furthest_move": "O by 2.57 Å", "move_over_0.5_Å": "3 O", "bonds_broken": "2 In–O and 2 Zn–O", "bonds_made": "1 In–O"}, "saddle": {"its_unstable_mode_moves_most": "O", "moving_O's_metals": "Zn at 1.89 Å (4 O), In at 2.02 Å (5 O)", "atoms_within_3.5_Å_of_the_moving_O_xyz": "O 0.00 0.00 0.00; Zn -0.54 -1.13 -1.41; In 1.52 1.20 -0.57; O 1.18 1.91 1.53; In -2.72 0.74 0.07; O -2.50 -1.02 -0.97; In -0.71 1.58 2.36; O -0.62 -2.86 -0.42; In 0.87 -2.67 0.95; O -2.07 -0.07 2.44; O -1.99 2.41 0.97; O 0.94 -1.68 2.74; O 0.22 -1.26 -3.13; O 1.20 1.66 -2.72; Zn 1.71 0.32 3.00", "imaginary_wavenumber_cm⁻¹": 127}, "end": {"metals_about_the_emptied_site": "In2Zn2"}, "end_over_the_start_eV": {"r²SCAN": 0.28, "HSE06": 0.3, "DD-PBE0": 0.3, "HISS": 0.32}, "barrier_eV": {"r²SCAN": 0.65, "HSE06": 0.71, "DD-PBE0": 0.71, "HISS": 0.74, "HSE06, relaxed": 0.71}, "barrier's_range_across_methods": {"eV": 0.09, "percent_of_their_mean": 12}, "zero-point_change_eV": 0.0, "rates": {"100 °C": {"prefactor_THz": 6.2, "log10_of_the_rate_per_second": {"r²SCAN": 4.0, "HSE06": 3.3, "DD-PBE0": 3.3, "HISS": 2.8, "HSE06, relaxed": 3.2}, "range_in_decades": 1.2}, "250 °C": {"prefactor_THz": 6.7, "log10_of_the_rate_per_second": {"r²SCAN": 6.5, "HSE06": 6.0, "DD-PBE0": 6.0, "HISS": 5.7, "HSE06, relaxed": 6.0}, "range_in_decades": 0.8}, "400 °C": {"prefactor_THz": 6.9, "log10_of_the_rate_per_second": {"r²SCAN": 7.9, "HSE06": 7.6, "DD-PBE0": 7.6, "HISS": 7.3, "HSE06, relaxed": 7.5}, "range_in_decades": 0.7}}, "notes": ["At the end, relaxing in HSE06 led to another structure, with a move of 0.7 Å, so that has no value."]}, {"hop": "the vacancy moves", "saddles_on_the_way": 2, "film's_change": {"furthest_move": "O by 2.42 Å", "move_over_0.5_Å": "9 O, 6 Zn and 1 In", "bonds_broken": "4 In–O and 7 Zn–O", "bonds_made": "3 In–O and 7 Zn–O"}, "saddle": {"its_unstable_mode_moves_most": "O", "moving_O's_metals": "Zn at 1.93 Å (4 O), Zn at 2.03 Å (4 O), In at 2.21 Å (6 O), Zn at 2.41 Å (5 O), In at 2.51 Å (6 O)", "atoms_within_3.5_Å_of_the_moving_O_xyz": "O 0.00 0.00 0.00; Zn -1.68 0.50 0.80; Zn 0.26 1.49 -1.36; In 2.08 -0.61 -0.41; Zn 0.29 -0.77 2.26; In -1.03 -2.09 -0.95; O -1.69 -1.60 1.21; O 1.57 0.36 -2.19; O 1.05 -2.68 -0.70; O 2.14 -1.20 1.65; O 2.84 1.18 0.75; O 0.21 3.17 -0.33; O -1.45 1.80 2.29; O -3.14 1.06 -0.33; O -0.61 -1.59 -2.95; O -1.19 2.00 -2.56; Zn 1.87 2.87 0.56", "imaginary_wavenumber_cm⁻¹": 74}, "end": {"metals_about_the_emptied_site": "Zn5"}, "end_over_the_start_eV": {"r²SCAN": 0.7, "HSE06": 0.81, "DD-PBE0": 0.81, "HISS": 0.98}, "barrier_eV": {"r²SCAN": 1.2, "HSE06": 1.3, "DD-PBE0": 1.31, "HISS": 1.46, "HSE06, relaxed": 1.33}, "barrier's_range_across_methods": {"eV": 0.26, "percent_of_their_mean": 20}, "zero-point_change_eV": -0.05, "rates": {"100 °C": {"prefactor_THz": 20.0, "log10_of_the_rate_per_second": {"r²SCAN": -2.9, "HSE06": -4.3, "DD-PBE0": -4.4, "HISS": -6.5, "HSE06, relaxed": -4.6}, "range_in_decades": 3.5}, "250 °C": {"prefactor_THz": 17.0, "log10_of_the_rate_per_second": {"r²SCAN": 1.7, "HSE06": 0.7, "DD-PBE0": 0.6, "HISS": -0.9, "HSE06, relaxed": 0.4}, "range_in_decades": 2.5}, "400 °C": {"prefactor_THz": 16.0, "log10_of_the_rate_per_second": {"r²SCAN": 4.2, "HSE06": 3.4, "DD-PBE0": 3.4, "HISS": 2.3, "HSE06, relaxed": 3.3}, "range_in_decades": 2.0}}, "notes": ["At the end, relaxing in HSE06 led to another structure, with a move of 0.5 Å, so that has no value."]}, {"hop": "the vacancy moves", "saddles_on_the_way": 3, "film's_change": {"furthest_move": "O by 3.28 Å", "move_over_0.5_Å": "4 O, 1 Zn and 1 In", "bonds_broken": "1 In–O and 7 Zn–O", "bonds_made": "1 In–O and 6 Zn–O"}, "saddle": {"its_unstable_mode_moves_most": "O", "moving_O's_metals": "Zn at 1.91 Å (4 O), In at 1.99 Å (4 O)", "atoms_within_3.5_Å_of_the_moving_O_xyz": "O 0.00 0.00 0.00; Zn 1.00 -1.61 0.18; In 1.14 1.62 -0.20; Zn -0.14 0.80 2.71; Zn 0.35 0.58 -2.78; O -0.02 2.20 -1.92; O 1.69 0.67 2.30; O -0.22 -2.82 -0.91; O 1.21 -2.16 2.08; Zn -2.97 1.67 -0.20; O -3.44 -0.19 0.18; O 2.93 -1.78 -0.50", "imaginary_wavenumber_cm⁻¹": 132}, "end": {"metals_about_the_emptied_site": "InZn3"}, "end_over_the_start_eV": {"r²SCAN": 0.59, "HSE06": 0.71, "DD-PBE0": 0.7, "HISS": 0.85, "HSE06, relaxed": 0.72}, "barrier_eV": {"r²SCAN": 1.21, "HSE06": 1.36, "DD-PBE0": 1.36, "HISS": 1.58, "HSE06, relaxed": 1.38}, "barrier's_range_across_methods": {"eV": 0.38, "percent_of_their_mean": 27}, "zero-point_change_eV": -0.07, "rates": {"100 °C": {"prefactor_THz": 610.0, "log10_of_the_rate_per_second": {"r²SCAN": -1.5, "HSE06": -3.6, "DD-PBE0": -3.6, "HISS": -6.6, "HSE06, relaxed": -3.8}, "range_in_decades": 5.1}, "250 °C": {"prefactor_THz": 510.0, "log10_of_the_rate_per_second": {"r²SCAN": 3.1, "HSE06": 1.6, "DD-PBE0": 1.6, "HISS": -0.6, "HSE06, relaxed": 1.4}, "range_in_decades": 3.6}, "400 °C": {"prefactor_THz": 480.0, "log10_of_the_rate_per_second": {"r²SCAN": 5.6, "HSE06": 4.5, "DD-PBE0": 4.5, "HISS": 2.8, "HSE06, relaxed": 4.4}, "range_in_decades": 2.8}}}]}, {"charge": "0", "start": {"vacant_O_site_in_the_perfect_film": {"its_metals_(and_how_many_O_each_has)": "Zn at 1.88 Å (4 O), In at 2.10 Å (5 O), In at 2.13 Å (5 O)", "Bader_charge_e": -1.28, "electron's_potential_energy_over_the_mean_at_O_eV": -0.08}, "trapped_electrons": {"of_the_highest_filled_level": "In with 3 O has 10% (and gains 0.63 e), Zn with 3 O has 10% (and gains 0.38 e)", "closest_of_those_metals": "In–Zn at 2.74 Å, against 3.51 in the perfect film"}}, "search": "13 relaxations at neighbouring places, 15 NEBs and 15 saddles", "ionising": "It can give electrons to the conduction band. In r²SCAN the lowest such way found has its top 0.37 eV over the start. That is only an upper bound, and has no rate, since the band lies well over its true edge at this k-point. That way is lower than any hop that was found at this charge, so in r²SCAN it would probably ionise first.", "hops": [{"hop": "the vacancy moves", "saddles_on_the_way": 1, "film's_change": {"furthest_move": "O by 2.76 Å", "move_over_0.5_Å": "1 O and 1 In", "bonds_broken": "1 In–O and 1 Zn–O", "bonds_made": "2 In–O and 1 Zn–O"}, "saddle": {"its_unstable_mode_moves_most": "O", "moving_O's_metals": "In at 2.01 Å (4 O), Zn at 2.04 Å (4 O), In at 2.09 Å (5 O)", "atoms_within_3.5_Å_of_the_moving_O_xyz": "O 0.00 0.00 0.00; In 1.82 0.54 0.65; Zn -1.57 -0.97 0.87; In -0.55 -0.25 -2.00; O -2.38 -0.41 -0.96; O 1.25 1.88 2.12; O -2.31 0.64 1.96; Zn -0.76 1.66 2.56; In 0.93 -2.56 1.66; Zn -3.00 1.08 0.18; O 2.24 -0.86 2.22; O 1.42 -0.07 -2.96; Zn 0.11 3.12 -1.56", "imaginary_wavenumber_cm⁻¹": 131}, "end": {"trapped_electrons": {"of_the_highest_filled_level": "Zn with 3 O has 12% (and gains 0.37 e), In with 4 O has 10% (and gains 0.50 e), In with 4 O has 7% (and gains 0.32 e)", "closest_of_those_metals": "Zn–In at 2.99 Å, against 3.40 in the perfect film"}, "metals_about_the_emptied_site": "In2Zn"}, "end_over_the_start_eV": {"r²SCAN": 0.36, "HSE06": 0.35, "DD-PBE0": 0.35, "HISS": 0.42, "HSE06, relaxed": 0.34}, "barrier_eV": {"r²SCAN": 1.95, "HSE06": 2.09, "DD-PBE0": 2.13, "HISS": 2.4, "HSE06, relaxed": 2.09}, "barrier's_range_across_methods": {"eV": 0.45, "percent_of_their_mean": 21}, "zero-point_change_eV": -0.05, "rates": {"100 °C": {"prefactor_THz": 380.0, "log10_of_the_rate_per_second": {"DD-PBE0": -14.2, "HISS": -17.8}, "range_in_decades": 3.6}, "250 °C": {"prefactor_THz": 350.0, "log10_of_the_rate_per_second": {"DD-PBE0": -6.0, "HISS": -8.5}, "range_in_decades": 2.5}, "400 °C": {"prefactor_THz": 340.0, "log10_of_the_rate_per_second": {"DD-PBE0": -1.4, "HISS": -3.4}, "range_in_decades": 2.0}}, "notes": ["At the saddle, in r²SCAN, HSE06 and relaxed HSE06, the highest filled level lies over the conduction edge or within 0.3 eV of it, so in a larger cell the band may take its electrons."]}]}], "note_on_the_runs": "A run of rough relaxations has up to four, with the time of all and the steps of the longest.", "run_times": ["rough r²SCAN relaxations of a search, in our DFT code, 11 runs (155 atoms): 116 to 555 s each on 4 vCPUs (AMD EPYC, Intel Xeon).", "rough r²SCAN bands, with their saddles and descents, in our DFT code, 45 runs (155 atoms): 208 to 2,186 s each on 8 vCPUs (AMD EPYC, Intel Xeon).", "rough r²SCAN bands, with their saddles and descents, in our DFT code, 15 runs (155 atoms): 440 to 7,050 s each on 4 vCPUs (AMD EPYC, Intel Xeon).", "r²SCAN saddle search and single point, in our DFT code, 5 runs (155 atoms): 212 to 557 s each on 8 vCPUs (AMD EPYC, Intel Xeon).", "single points in HSE06, DD-PBE0, HISS, with the search for lower states, in our DFT code, 8 runs (155 atoms): 36 to 105 s each on one H100.", "HSE06 saddle search and single point, in our DFT code, 4 runs (155 atoms): 26 to 42 s each on one H100.", "r²SCAN relaxation and single point, in our DFT code, 4 runs (155 atoms): 184 to 225 s each on 8 vCPUs (AMD EPYC).", "HSE06 relaxation and single point, in our DFT code, 4 runs (155 atoms): 22 to 26 s each on one H100.", "the whole cell's rough r²SCAN force constants, by finite differences, in our DFT code, 7 runs (155 atoms): 157 to 187 s each on one H100.", "single points in r²SCAN, HSE06, DD-PBE0, HISS, with the search for lower states, in our DFT code, 2 runs (155 atoms): 40 to 51 s each on one H100."]}